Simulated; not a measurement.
{"formula": "FrFeSe2", "space_group": "C2/c", "property": "altermagnetism and spin splitting", "method": {"name": "r²SCAN+rVV10", "program": "dft", "known_error": "Its classing of a given order agreed with a second analysis for all 137 antiferromagnets in our tests, so it is as sure as the calculated order and structure."}, "notes": ["The values leave out spin–orbit coupling.", "The remaining notes are on the crystal's structure and ground state.", "Nearly all the compounds of Fr from which the hull is built are copies of like elements' compounds, so a missing competing phase is likelier than usual.", "Without a U, the gap in r²SCAN+rVV10 of a compound with moments on an open d shell can be several times too narrow.", "r²SCAN+rVV10 can choose the wrong magnetic order, or give one to a crystal that really has none."], "structure": {"cell": {"a": 7.778, "b": 12.704, "c": 5.764, "beta": 111.57}, "sites": [["Fr", "4e", 0, 0.144, 0.25], ["Fe", "4e", 0, 0.5011, 0.25], ["Se", "8f", 0.1833, 0.3959, 0.0924]], "relaxed_in": "r²SCAN+rVV10", "starting_structure": "a guess, made by putting other elements into another crystal's structure, with its cell estimated from like compounds, by learned potentials and a fit to DFT's volumes"}, "values": {"is_altermagnet": false, "largest_spin_moment_within_a_sphere_μB": 3.37}, "ground_state": {"method": "r²SCAN+rVV10", "program": "dft", "energy_above_hull_meV_per_atom": 0, "magnetic_order": "antiferromagnetic"}, "notes_on_the_results": {"notes": ["In the calculated order, spins are opposed in all of the Fe–Fe pairs at 2.88 Å. The real crystal's pattern can be another.", "It isn't an altermagnet, since an inversion takes one spin's atoms to the other's, which makes the two spins' bands the same at every k-point. None of the orders that were searched is one."]}}